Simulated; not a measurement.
{"formula": "Li2P3", "space_group": "C2/m", "property": "orbital make-up of the electronic states", "method": {"name": "r²SCAN, with Löwdin's projections of the states", "program": "our DFT code", "known_error": "In our tests on 61 crystals, our DFT code and VASP agreed within 0.05 eV on a centre and 1 point on a share nine times in ten, but another choice of orbitals often changes a share by 10 to 60% of itself, and typically moves a centre by 0.1 eV, or by 0.3 for an early metal's d and 0.7 for a metal's p."}, "notes": ["Our DFT code projects the states on free atoms' orbitals, made orthogonal by Löwdin's method, and our own script averages over energy, so counts and shares are approximate.", "A shell's centre is the mean energy of the middle 80% of its filled states, over all its element's atoms, and its marks are the means around their 10% and 90% points. Its count includes its share of the bonds, so a formally empty shell has one too.", "Energies are from the valence-band top, and states are counted down to −17 eV. A shell may have gaps between its marks, so its centre is a mean and needn't be a level. Weight in a distant band can pull a mark far out, and the centre too.", "The shares of the highest filled and the lowest empty state are means over any states that are degenerate with them. Those within 0.3 eV can differ, since a flatter band nearby can outweigh that state."], "caution": "Some of these results are doubtful; see the notes after them.", "structure": {"cell": {"a": 5.937, "b": 14.093, "c": 4.523, "beta": 113.98}, "sites": [["Li", "4g", 0, 0.0922, 0], ["Li", "4h", 0, 0.2579, 0.5], ["P", "4i", 0.315, 0, 0.5091], ["P", "8j", 0.1761, 0.3712, 0.2125]], "relaxed_in": "r²SCAN", "starting_structure": "a guess, made by putting other elements into another crystal's structure, and relaxing or resizing it with learned potentials"}, "values": {"filled_shells": {"P 3p": {"electrons_per_atom": 3.8, "centre_eV": -3.42, "lower_mark_eV": -8.6, "upper_mark_eV": -0.8}}, "shares_within_0.3_eV_of_the_valence_band_top_percent": {"P 3p": 90, "the rest": 10}, "shares_within_0.3_eV_of_the_conduction_band_bottom_percent": {"P 3p": 56, "the rest": 44}, "shares_of_the_highest_filled_state_percent": {"P 3p": 87, "the rest": 13}, "shares_of_the_lowest_empty_state_percent": {"P 3p": 47, "the rest": 53}}, "ground_state": {"method": "r²SCAN", "program": "our DFT code", "energy_above_hull_meV_per_atom": 8, "magnetic_order": "none"}, "notes_on_the_results": {"notes": ["The rest of the states lies in shells that aren't named, such as most elements' outer s, or in no orbital, as between the atoms. At the conduction-band bottom it is so large that the named shells are a poor description. Most metals' empty p shells aren't projected on, so their neighbours' counts and shares take in part of that weight.", "The remaining notes are on the crystal's structure and ground state.", "At its size, the gap in r²SCAN is typically 20 to 40% too narrow, by our tests, and can be under half the real one."]}, "run_times": {"this_property": ["Our DFT code, r²SCAN single point with density of states (10 atoms, 6×6×6 k-mesh, 14×14×14 k-mesh for the density of states): 19 s on 16 vCPUs (AMD EPYC)."]}}